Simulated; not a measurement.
{"series": "Core-level shifts of the host's atoms around a guest on a site of C next to an interstitial F in 4H-SiC", "what_changes": "the guest and the charge, and with them at times the shape or the kind of site", "about": "These values are gathered from the members' own records, and the series may have further members that aren't given here. A pair of members is compared in the methods that have both. The methods disagree on it if two put it in opposite orders, each by more than any stated margin, and it's otherwise too close to tell if one is within that margin. Signs are counted likewise. A percentage is null where the mean size is within the margin. Agreement between methods doesn't show that they're right.", "quantities": [{"quantity": "the Si 2p shift of the defect's own Si, or else of the one whose bonds it changes most, or if our count of bonds finds none, of the one within 5.5 Å that has the largest initial-state shift, against its own site in the perfect crystal (or, if it's on none, the mean of the sites), in eV", "methods_and_checks": ["Each is a ΔSCF shift in VASP, with a whole core hole, on r²SCAN's structure in a cell of 160 sites, and is positive for a higher binding energy. A small v is a vacancy. This method missed its lab check: r²SCAN's shifts of hosts' atoms were a mean 56% off those measured for the same bonds at surfaces, at interfaces and in films, mostly too large at charged defects and too small at neutral ones, and its shifts of guests were 89% off. That of Si–H in silicon had the wrong sign, and no metal's line was checked. In our tests on a few gas molecules, the frozen core of this PAW file for Si made Si 2p shifts about 10% larger than all-electron ΔSCF's in PySCF with bonds to F or Cl, and about 20% with bonds to O."], "members": [{"member": "B_C–F_i(+2)", "note": "The Si is on or near a site of its own, 1.9 Å from the nearest part of the defect, and has 3 C at 1.82 to 1.83 Å and 1 F at 1.85 Å. The site of C that holds B and F is of kind 2 of 2, which has 4 Si at 1.89 Å in the perfect crystal.", "r²SCAN": 1.91, "HSE06": 1.99, "PBEsol": 1.78}, {"member": "B_C–F_i(0)", "note": "The Si is on or near a site of its own, 1.6 Å from the nearest part of the defect, and has 1 F at 1.63 Å and 3 C at 1.83 to 1.85 Å. The site of C that holds B is of kind 2 of 2, which has 4 Si at 1.89 Å in the perfect crystal. Another Si's initial-state shift in r²SCAN is the other way, -0.88 eV against this one's +0.89.", "r²SCAN": 1.03, "HSE06": 1.03, "PBEsol": 0.94}, {"member": "Cl_C–F_i(+2)", "note": "The Si is on or near a site of its own, 1.8 Å from the nearest part of the defect, and has 1 F at 1.83 Å, 3 C at 1.85 to 1.86 Å and 1 Cl at 2.49 Å. The site of C that holds Cl is of kind 2 of 2, which has 4 Si at 1.89 Å in the perfect crystal.", "r²SCAN": 1.88, "HSE06": 1.96, "PBEsol": 1.76}, {"member": "Cl_C–F_i(0)", "note": "The Si is on or near a site of its own, 2.7 Å from the nearest part of the defect, and has 3 C at 1.85 Å and 3 Si at 2.48 to 2.54 Å. The site of C that holds Cl is of kind 1 of 2, which has 4 Si at 1.88 to 1.90 Å in the perfect crystal. Another Si's initial-state shift in r²SCAN is the other way, +1.13 eV against this one's -0.63.", "r²SCAN": -1.24, "HSE06": -1.32, "PBEsol": -1.03}, {"member": "F_C–F_i(+2)", "note": "The Si is on or near a site of its own, 1.8 Å from the nearest part of the defect, and has 1 F at 1.80 Å and 3 C at 1.82 to 1.85 Å. The empty site of C is of kind 2 of 2, which has 4 Si at 1.89 Å in the perfect crystal.", "r²SCAN": 1.98, "HSE06": 2.01, "PBEsol": 1.86}, {"member": "F_C–F_i(0)", "note": "The Si is on or near a site of its own, 1.7 Å from the nearest part of the defect, and has 1 F at 1.74 Å and 3 C at 1.83 to 1.85 Å. The site of C that holds F is of kind 2 of 2, which has 4 Si at 1.89 Å in the perfect crystal. With the hole the far atoms feel only part of the charge that they do of a hole in the perfect crystal (55% in r²SCAN, 55% in HSE06 and 58% in PBEsol). So some charge may have fallen towards that hole, or another final state may lie close by, and this shift is less sure.", "HSE06": 0.38}, {"member": "N_C–F_i(0)", "note": "The Si is on or near a site of its own, 1.8 Å from the nearest part of the defect, and has 1 F at 1.80 Å, 3 C at 1.89 to 1.92 Å and 1 N at 2.02 Å. The site of C that holds N is of kind 2 of 2, which has 4 Si at 1.89 Å in the perfect crystal.", "r²SCAN": 0.93, "HSE06": 0.95, "PBEsol": 0.85}, {"member": "P_C–F_i(0)", "note": "The Si is on or near a site of its own, 2.0 Å from the nearest part of the defect, and has 3 C at 1.87 to 1.90 Å, 1 F at 2.01 Å and 1 P at 2.18 Å. The site of C that holds P is of kind 1 of 2, which has 4 Si at 1.88 to 1.90 Å in the perfect crystal. Another Si's initial-state shift in r²SCAN is the other way, -0.26 eV against this one's +0.12.", "HSE06": 0.03}, {"member": "S_C–F_i(+1)", "note": "The Si is on or near a site of its own, 1.9 Å from the nearest part of the defect, and has 3 C at 1.87 to 1.88 Å, 1 F at 1.91 Å and 1 S at 2.25 Å. The site of C that holds S is of kind 1 of 2, which has 4 Si at 1.88 to 1.90 Å in the perfect crystal.", "r²SCAN": 1.1, "HSE06": 1.14, "PBEsol": 1.02}, {"member": "S_C–F_i(-1)", "note": "The Si is on or near a site of its own, 2.3 Å from the nearest part of the defect, and has 3 C at 1.85 to 1.86 Å, 1 S at 2.30 Å and 3 Si at 2.53 to 2.55 Å. The site of C that holds S is of kind 1 of 2, which has 4 Si at 1.88 to 1.90 Å in the perfect crystal.", "r²SCAN": -1.2, "HSE06": -1.27, "PBEsol": -1.04}]}]}